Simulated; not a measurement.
{"material": "P6₃mc ZnO(10-10) on P2₁/c TaON(100)", "family": "junctions of semiconductors and insulators", "design": {"substrate": "TaON", "film": "ZnO", "fit": 1}, "method": "One abrupt interface between two stoichiometric slabs in vacuum, at 0 K, with the film strained to the substrate. Indices are on the axes of each space group's standard setting. Each crystal was relaxed beforehand in r²SCAN+rVV10 in VASP. The learned potential PET-MAD ranked its faces and endings, and with D3 chose the arrangement, and but for magnetic metals and some other magnets set the film's thinning and inner displacements and each slab's far face, which DFT holds as they are. r²SCAN+rVV10 in our DFT code (PAW, 480 eV, dipole correction) relaxed up to 6 Å on each side of the interface, and the same atoms of each slab alone, for up to three pairs of endings. The values are those of the pair with the highest work of separation less the cost of its two cuts, which is the potential's less what the bare slabs gain in DFT. Band edges are those of the unstrained bulk crystals in HSE06, plus any spin–orbit shift from r²SCAN in VASP, lined up by the atoms' potentials in each slab's middle, and followed to the interface along any field there.", "check_against_measurements": {"summary": "The valence offsets were compared with published measurements on 103 pairs, whatever face was measured, and the conduction offsets on 40, many of them derived from measured gaps. They were 0.91 and 0.93 eV off (root mean square). Half of the valence offsets were within 0.38 eV, but 19 missed by over 1 eV, and the worst by 3.9 eV. Sorted afterwards, those with a face that is said to be made neutral by a partly filled plane, or with a warning of a field, did no better than predicting no change, and those with a gap of over 6 eV were about 1.2 eV off. The work and the dipole are unchecked. About a fifth of the library was added after this comparison: most of its magnets, ordered alloys and semimetals, every crystal of over 24 atoms, and those with Pr, Nd or a noble gas.", "properties": {"valence offset": {"bar": "missed, with a mean error in a change of 0.92 eV, against a bar of 0.35 and 1.76 for predicting no change", "least_change_taken_as_resolved": "0.95 eV"}, "conduction offset": {"bar": "missed, with a mean error in a change of 0.70 eV, against a bar of 0.35 and 1.42 for predicting no change", "least_change_taken_as_resolved": "0.95 eV"}}}, "warnings": ["Nothing tests how far the two crystals would react in time, or whether this interface could be grown. Other faces, endings or oxygen contents can give very different values."], "caution": "Some of these results are doubtful; see the notes after them.", "substrate": {"formula": "TaON", "space_group": "P2_1/c", "lattice_lengths_A": [4.957, 5.031, 5.174], "face": "(100)", "cells_in_the_ending": 1, "outer_planes_before_relaxing": "O₂, Ta₂ at 1.1 Å, N₂ at 1.9 Å, N₂ at 2.4 Å", "on_the_relaxed_bare_face": "each element's outermost atom lies at a depth of 0.0 Å for O, 1.1 Å for Ta and 1.7 Å for N", "hse06_gap_eV": 3.08, "r2scan_rvv10_gap_without_spin_orbit_coupling_eV": 2.31, "spin_orbit_coupling_included": true, "bare_ionisation_energy_eV": 7.83, "bare_electron_affinity_eV": 4.75}, "film": {"formula": "ZnO", "space_group": "P6_3mc", "lattice_lengths_A": [3.232, 3.232, 5.202], "face": "(10-10)", "cells_in_the_ending": 1, "outer_planes_before_relaxing": "ZnO, ZnO at 0.9 Å, ZnO at 2.8 Å", "on_the_relaxed_bare_face": "each element's outermost atom lies at a depth of 0.0 Å for O and 0.3 Å for Zn", "note": "The lattice lengths are the unstrained crystal's, and the bare levels the strained film's.", "hse06_gap_eV": 2.52, "r2scan_rvv10_gap_without_spin_orbit_coupling_eV": 1.19, "spin_orbit_coupling_included": true, "bare_ionisation_energy_eV": 6.91, "bare_electron_affinity_eV": 4.39}, "fit": "3 cells of ZnO(10-10) on 2 of TaON(100), with [0001] along [001], in 52.1 Å² and 192 atoms; the film is strained by +3.8% and −0.5% in the plane and −2.1% along its normal", "values": {"valence_offset_eV": 0.47, "conduction_offset_eV": -0.09, "work_of_separation_J_per_m2": 1.03, "shortest_distance_across_A": 1.89, "interface_dipole_eV": -0.45, "alignment": "between types I and II, as the two conduction edges are nearly level"}, "standard_errors": {}, "definitions": {"valence_offset_eV": "The film's valence edge less the substrate's.", "conduction_offset_eV": "The film's conduction edge less the substrate's.", "work_of_separation_J_per_m2": "The energy to part the interface into two relaxed slabs, with the film still strained.", "shortest_distance_across_A": "The shortest distance between an atom of the substrate and one of the film.", "interface_dipole_eV": "How far joining raises the film's levels against the substrate's, from where a common vacuum level puts them."}, "search": ["the learned potential PET-MAD, with D3's dispersion, relaxed 32 placings, and has a work of separation of 1.02 J/m² for this one", "TaON ends, before relaxing and in one cell of its face, in O₂, Ta₂ at 1.1 Å, N₂ at 1.9 Å, N₂ at 2.4 Å", "ZnO ends, before relaxing and in one cell of its face, in ZnO, ZnO at 0.9 Å, ZnO at 2.8 Å"], "other_endings": [], "bonding": "shortest distance across 1.89 Å (O–Ta, the film's atom first); contacts within 1.17 times their covalent radii and 0.7 Å of both atoms' shortest: O–Ta 3.8 per nm² at 1.89–2.24 Å, Zn–O 5.8 per nm² at 2.00–2.10 Å", "structure": {"cell_A": [[0.0, 5.174, 0.0], [-10.063, 0.0, 0.0], [0.0, 0.0, 53.76]], "symbols": "O O Ta Ta N N N N Ta Ta O O O O Ta Ta N N N N Ta Ta O O O O Ta Ta N N N N Ta Ta O O O O Ta Ta N N N N Ta Ta O O O O Ta Ta N N N N Ta Ta O O O O Ta Ta N N N N Ta Ta O O O O Ta Ta N N N N Ta Ta O O O O Ta Ta N N N N Ta Ta O O Zn O Zn O Zn O Zn O Zn O Zn O Zn O Zn O Zn O Zn O Zn O Zn O Zn O Zn O Zn O Zn O Zn O Zn O Zn O Zn O Zn O Zn O Zn O Zn O Zn O Zn O Zn O Zn O Zn O Zn O Zn O Zn O Zn O Zn O Zn O Zn O Zn O Zn O Zn O Zn O Zn O Zn O Zn O Zn O Zn O Zn O Zn O Zn O", "substrate_atoms": 96, "positions_from_the_learned_potential_A": [[-3.86, 0.21, 6.8], [-3.68, 2.8, 6.8], [-4.67, 3.99, 7.94], [-2.87, 1.4, 7.94], [-1.26, 0.17, 8.53], [-1.25, 2.76, 8.53], [-3.74, 0.06, 9.29], [-3.81, 2.64, 9.29], [-0.28, 1.4, 9.9], [-2.24, 3.99, 9.9], [-0.88, 4.88, 11.03], [-1.64, 2.29, 11.03], [-4.17, 1.37, 11.68], [-3.37, 3.96, 11.68], [-4.81, 4.83, 12.78], [-2.74, 2.24, 12.78], [-1.29, 1.0, 13.51], [-1.23, 3.58, 13.51], [-3.74, 0.89, 14.07], [-3.81, 3.47, 14.07], [-0.22, 2.23, 14.8], [-2.29, 4.81, 14.8], [-0.86, 0.5, 15.93], [-1.65, 3.08, 15.93], [-4.17, 2.21, 16.55], [-3.38, 4.8, 16.55], [-4.81, 0.48, 17.67], [-2.74, 3.06, 17.67], [-1.29, 1.82, 18.4], [-1.23, 4.41, 18.4], [-3.74, 1.71, 18.96], [-3.81, 4.3, 18.96], [-0.22, 3.05, 19.69], [-2.29, 0.46, 19.69], [-0.85, 1.32, 20.8], [-1.65, 3.91, 20.81], [-4.14, 3.02, 21.44], [-3.37, 0.43, 21.46], [-4.78, 1.33, 22.55], [-2.75, 3.9, 22.59], [-1.26, 2.62, 23.23], [-1.22, 0.03, 23.26], [-3.79, 2.56, 23.89], [-3.78, 5.16, 23.94], [-0.24, 3.87, 24.7], [-2.25, 1.32, 24.44], [-1.69, 2.72, 25.69], [-1.3, 0.16, 25.82], [-8.89, 0.21, 6.8], [-8.71, 2.8, 6.8], [-9.71, 3.99, 7.94], [-7.91, 1.4, 7.94], [-6.3, 0.17, 8.53], [-6.28, 2.76, 8.53], [-8.77, 0.06, 9.29], [-8.84, 2.64, 9.29], [-5.31, 1.4, 9.9], [-7.27, 3.99, 9.9], [-5.91, 4.88, 11.03], [-6.67, 2.29, 11.03], [-9.21, 1.37, 11.68], [-8.4, 3.96, 11.68], [-9.84, 4.83, 12.78], [-7.77, 2.24, 12.78], [-6.32, 1.0, 13.51], [-6.26, 3.58, 13.51], [-8.77, 0.89, 14.07], [-8.84, 3.47, 14.07], [-5.26, 2.23, 14.8], [-7.32, 4.81, 14.8], [-5.9, 0.5, 15.93], [-6.68, 3.08, 15.93], [-9.2, 2.21, 16.55], [-8.41, 4.8, 16.55], [-9.84, 0.48, 17.67], [-7.77, 3.06, 17.67], [-6.32, 1.82, 18.4], [-6.26, 4.41, 18.4], [-8.77, 1.71, 18.96], [-8.84, 4.3, 18.96], [-5.26, 3.05, 19.69], [-7.32, 0.46, 19.69], [-5.89, 1.34, 20.8], [-6.69, 3.92, 20.8], [-9.18, 3.01, 21.44], [-8.4, 0.43, 21.46], [-9.83, 1.29, 22.56], [-7.8, 3.88, 22.56], [-6.3, 2.67, 23.23], [-6.22, 0.05, 23.21], [-8.81, 2.52, 23.9], [-8.81, 5.13, 23.91], [-5.33, 3.94, 24.67], [-7.24, 1.28, 24.44], [-6.29, 2.45, 25.69], [-6.5, 5.1, 25.7], [-7.2, 4.78, 46.69], [-7.2, 1.45, 46.96], [-8.88, 2.03, 46.26], [-8.88, 4.02, 46.17], [-8.87, 4.64, 44.24], [-8.87, 1.44, 44.28], [-7.2, 2.02, 43.45], [-7.2, 4.01, 43.44], [-7.19, 4.63, 41.57], [-7.19, 1.44, 41.55], [-8.87, 2.04, 40.69], [-8.87, 4.03, 40.71], [-8.87, 4.63, 38.83], [-8.87, 1.44, 38.81], [-7.19, 2.04, 37.95], [-7.19, 4.03, 37.97], [-7.19, 4.63, 36.09], [-7.19, 1.44, 36.07], [-8.87, 2.04, 35.21], [-8.87, 4.03, 35.23], [-8.87, 4.63, 33.35], [-8.87, 1.44, 33.33], [-7.19, 2.04, 32.47], [-7.19, 4.03, 32.49], [-7.2, 4.51, 30.49], [-7.22, 1.35, 30.61], [-5.51, 2.05, 29.93], [-5.33, 3.99, 29.95], [-8.82, 4.5, 27.94], [-8.91, 1.26, 27.89], [-7.13, 2.0, 27.44], [-7.13, 3.72, 28.19], [-0.49, 4.78, 46.69], [-0.49, 1.45, 46.96], [-2.17, 2.03, 46.26], [-2.17, 4.02, 46.17], [-2.16, 4.64, 44.24], [-2.16, 1.44, 44.28], [-0.49, 2.02, 43.45], [-0.49, 4.01, 43.44], [-0.49, 4.63, 41.57], [-0.49, 1.44, 41.55], [-2.16, 2.04, 40.69], [-2.16, 4.03, 40.71], [-2.16, 4.63, 38.83], [-2.16, 1.44, 38.81], [-0.49, 2.04, 37.95], [-0.49, 4.03, 37.97], [-0.49, 4.63, 36.09], [-0.49, 1.44, 36.07], [-2.16, 2.04, 35.21], [-2.16, 4.03, 35.23], [-2.16, 4.63, 33.35], [-2.16, 1.44, 33.33], [-0.49, 2.04, 32.47], [-0.49, 4.03, 32.49], [-0.62, 4.63, 30.59], [-0.54, 1.43, 30.61], [-8.89, 2.0, 29.8], [-9.06, 3.96, 29.87], [-2.43, 4.69, 27.49], [-2.28, 1.44, 27.94], [-0.5, 1.83, 27.07], [-9.51, 3.58, 26.4], [-3.85, 4.78, 46.69], [-3.84, 1.45, 46.96], [-5.52, 2.03, 46.26], [-5.52, 4.02, 46.17], [-5.52, 4.64, 44.24], [-5.52, 1.44, 44.28], [-3.84, 2.02, 43.45], [-3.84, 4.01, 43.44], [-3.84, 4.63, 41.57], [-3.84, 1.44, 41.55], [-5.52, 2.04, 40.69], [-5.52, 4.03, 40.71], [-5.52, 4.63, 38.83], [-5.52, 1.44, 38.81], [-3.84, 2.04, 37.95], [-3.84, 4.03, 37.97], [-3.84, 4.63, 36.09], [-3.84, 1.44, 36.07], [-5.52, 2.04, 35.21], [-5.52, 4.03, 35.23], [-5.52, 4.63, 33.35], [-5.52, 1.44, 33.33], [-3.84, 2.04, 32.47], [-3.84, 4.03, 32.49], [-3.69, 4.66, 30.62], [-3.76, 1.44, 30.64], [-2.16, 2.1, 29.77], [-2.18, 4.06, 29.42], [-5.5, 4.59, 27.99], [-5.38, 1.33, 28.09], [-3.91, 2.22, 27.32], [-4.14, 3.99, 26.62]], "relaxed_positions_A": [[-3.86, 0.21, 6.8], [-3.68, 2.8, 6.8], [-4.67, 3.99, 7.94], [-2.87, 1.4, 7.94], [-1.26, 0.17, 8.53], [-1.25, 2.76, 8.53], [-3.74, 0.06, 9.29], [-3.81, 2.64, 9.29], [-0.28, 1.4, 9.9], [-2.24, 3.99, 9.9], [-0.88, 4.88, 11.03], [-1.64, 2.29, 11.03], [-4.17, 1.37, 11.68], [-3.37, 3.96, 11.68], [-4.81, 4.83, 12.78], [-2.74, 2.24, 12.78], [-1.29, 1.0, 13.51], [-1.23, 3.58, 13.51], [-3.74, 0.89, 14.07], [-3.81, 3.47, 14.07], [-0.22, 2.23, 14.8], [-2.29, 4.81, 14.8], [-0.86, 0.5, 15.93], [-1.65, 3.08, 15.93], [-4.17, 2.21, 16.55], [-3.38, 4.8, 16.55], [-4.81, 0.48, 17.67], [-2.74, 3.06, 17.67], [-1.29, 1.82, 18.4], [-1.23, 4.41, 18.4], [-3.74, 1.71, 18.96], [-3.81, 4.3, 18.96], [-0.22, 3.05, 19.69], [-2.29, 0.46, 19.69], [-0.85, 1.31, 20.8], [-1.66, 3.9, 20.81], [-4.15, 3.03, 21.43], [-3.37, 0.44, 21.46], [-4.78, 1.33, 22.54], [-2.74, 3.89, 22.59], [-1.25, 2.63, 23.23], [-1.21, 0.02, 23.25], [-3.79, 2.56, 23.89], [-3.78, 5.16, 23.93], [-0.22, 3.87, 24.68], [-2.25, 1.31, 24.44], [-1.69, 2.72, 25.68], [-1.33, 0.15, 25.81], [-8.89, 0.21, 6.8], [-8.71, 2.8, 6.8], [-9.71, 3.99, 7.94], [-7.91, 1.4, 7.94], [-6.3, 0.17, 8.53], [-6.28, 2.76, 8.53], [-8.77, 0.06, 9.29], [-8.84, 2.64, 9.29], [-5.31, 1.4, 9.9], [-7.27, 3.99, 9.9], [-5.91, 4.88, 11.03], [-6.67, 2.29, 11.03], [-9.21, 1.37, 11.68], [-8.4, 3.96, 11.68], [-9.84, 4.83, 12.78], [-7.77, 2.24, 12.78], [-6.32, 1.0, 13.51], [-6.26, 3.58, 13.51], [-8.77, 0.89, 14.07], [-8.84, 3.47, 14.07], [-5.26, 2.23, 14.8], [-7.32, 4.81, 14.8], [-5.9, 0.5, 15.93], [-6.68, 3.08, 15.93], [-9.2, 2.21, 16.55], [-8.41, 4.8, 16.55], [-9.84, 0.48, 17.67], [-7.77, 3.06, 17.67], [-6.32, 1.82, 18.4], [-6.26, 4.41, 18.4], [-8.77, 1.71, 18.96], [-8.84, 4.3, 18.96], [-5.26, 3.05, 19.69], [-7.32, 0.46, 19.69], [-5.89, 1.33, 20.81], [-6.69, 3.9, 20.81], [-9.19, 3.02, 21.44], [-8.4, 0.44, 21.45], [-9.83, 1.29, 22.55], [-7.8, 3.88, 22.56], [-6.3, 2.67, 23.23], [-6.21, 0.04, 23.2], [-8.8, 2.53, 23.89], [-8.8, 5.13, 23.9], [-5.32, 3.94, 24.67], [-7.23, 1.28, 24.44], [-6.29, 2.43, 25.69], [-6.52, 5.07, 25.68], [-7.21, 4.78, 46.7], [-7.21, 1.44, 46.97], [-8.89, 2.03, 46.26], [-8.89, 4.01, 46.17], [-8.88, 4.64, 44.24], [-8.88, 1.43, 44.29], [-7.21, 2.02, 43.46], [-7.21, 4.01, 43.45], [-7.21, 4.63, 41.57], [-7.21, 1.44, 41.56], [-8.88, 2.04, 40.7], [-8.88, 4.02, 40.71], [-8.88, 4.63, 38.83], [-8.88, 1.44, 38.82], [-7.21, 2.04, 37.96], [-7.21, 4.02, 37.97], [-7.21, 4.63, 36.09], [-7.21, 1.44, 36.08], [-8.88, 2.04, 35.22], [-8.88, 4.02, 35.23], [-8.88, 4.63, 33.35], [-8.88, 1.44, 33.34], [-7.21, 2.04, 32.48], [-7.21, 4.02, 32.49], [-7.21, 4.51, 30.5], [-7.24, 1.35, 30.6], [-5.52, 2.05, 29.94], [-5.35, 3.99, 29.94], [-8.85, 4.51, 27.95], [-8.94, 1.28, 27.89], [-7.15, 2.02, 27.45], [-7.15, 3.75, 28.15], [-0.5, 4.78, 46.7], [-0.5, 1.44, 46.97], [-2.18, 2.03, 46.26], [-2.18, 4.01, 46.17], [-2.18, 4.64, 44.24], [-2.18, 1.43, 44.29], [-0.5, 2.02, 43.46], [-0.5, 4.01, 43.45], [-0.5, 4.63, 41.57], [-0.5, 1.44, 41.56], [-2.18, 2.04, 40.7], [-2.18, 4.02, 40.71], [-2.18, 4.63, 38.83], [-2.18, 1.44, 38.82], [-0.5, 2.04, 37.96], [-0.5, 4.02, 37.97], [-0.5, 4.63, 36.09], [-0.5, 1.44, 36.08], [-2.18, 2.04, 35.22], [-2.18, 4.02, 35.23], [-2.18, 4.63, 33.35], [-2.18, 1.44, 33.34], [-0.5, 2.04, 32.48], [-0.5, 4.02, 32.49], [-0.64, 4.64, 30.6], [-0.55, 1.43, 30.61], [-8.91, 2.01, 29.81], [-9.07, 3.96, 29.87], [-2.42, 4.7, 27.49], [-2.3, 1.44, 27.94], [-0.53, 1.85, 27.08], [-9.54, 3.59, 26.4], [-3.86, 4.78, 46.7], [-3.86, 1.44, 46.97], [-5.53, 2.03, 46.26], [-5.54, 4.01, 46.17], [-5.53, 4.64, 44.24], [-5.53, 1.43, 44.29], [-3.85, 2.02, 43.46], [-3.85, 4.01, 43.45], [-3.85, 4.63, 41.57], [-3.85, 1.44, 41.56], [-5.53, 2.04, 40.7], [-5.53, 4.02, 40.71], [-5.53, 4.63, 38.83], [-5.53, 1.44, 38.82], [-3.85, 2.04, 37.96], [-3.85, 4.02, 37.97], [-3.85, 4.63, 36.09], [-3.85, 1.44, 36.08], [-5.53, 2.04, 35.22], [-5.53, 4.02, 35.23], [-5.53, 4.63, 33.35], [-5.53, 1.44, 33.34], [-3.85, 2.04, 32.48], [-3.85, 4.02, 32.49], [-3.7, 4.66, 30.63], [-3.77, 1.44, 30.65], [-2.17, 2.11, 29.78], [-2.19, 4.06, 29.4], [-5.5, 4.6, 28.0], [-5.4, 1.34, 28.09], [-3.93, 2.23, 27.32], [-4.16, 3.99, 26.59]], "largest_force_eV_per_A": 0.026}, "notes_on_the_results": {"warnings": ["The joined cell has rearranged, moving an atom of O in ZnO by 1.3 Å, and another search could end elsewhere."]}, "run_times": ["structure search with the learned potential PET-MAD and D3 (192 atoms): 523 s on 16 vCPUs (AMD EPYC).", "r²SCAN+rVV10 potentials and edges of a bulk crystal in our DFT code, 2 runs (4 to 12 atoms): 4 to 6 s each on 16 vCPUs (AMD EPYC).", "HSE06 band edges of a bulk crystal in our DFT code, 2 runs (4 to 12 atoms): 8 to 13 s each on 16 vCPUs (AMD EPYC, Intel Xeon).", "r²SCAN+rVV10 relaxation of a slab in our DFT code, 3 runs (96 to 192 atoms): 55 to 667 s each on 16 vCPUs (AMD EPYC).", "r²SCAN+rVV10 single point of a slab in our DFT code, 3 runs (96 to 192 atoms): 38 to 141 s each on 16 vCPUs (AMD EPYC)."]}